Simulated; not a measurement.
{"material": "P6₃/m Ti₃Se₄(10-10) on Cmc2₁ Si₂N₂O(110)", "family": "metals on semiconductors and insulators", "design": {"substrate": "Si2N2O", "film": "Ti3Se4", "fit": 1}, "method": "One abrupt interface between two stoichiometric slabs in vacuum, at 0 K, with the film strained to the substrate. Indices are on the axes of each space group's standard setting. Each crystal was relaxed beforehand in r²SCAN+rVV10 in VASP. The learned potential PET-MAD ranked its faces and endings, and with D3 chose the arrangement, and but for magnetic metals and some other magnets set the film's thinning and inner displacements and each slab's far face, which DFT holds as they are. r²SCAN+rVV10 in our DFT code (PAW, 480 eV, dipole correction) relaxed up to 6 Å on each side of the interface, and the same atoms of each slab alone, for up to three pairs of endings. The values are those of the pair with the highest work of separation less the cost of its two cuts, which is the potential's less what the bare slabs gain in DFT. Band edges are those of the unstrained bulk crystals in HSE06, plus any spin–orbit shift from r²SCAN in VASP, lined up by the atoms' potentials in each slab's middle, and followed to the interface along any field there.", "check_against_measurements": {"summary": "The barriers were compared with published measurements on 249 pairs, whatever face was measured and with a pair's two barriers related by its measured gap, and were 0.45 eV off for electrons and 0.53 for holes (root mean square), with the largest misses on wide gaps. Their differences between two substrates under one metal beat predicting none, though for electrons only narrowly without the gaps of over 5 eV, but those between two metals on one substrate didn't: they were 0.44 eV off against 0.38, though 70% of those measured at 0.2 eV or more had the right sign. The works were compared with those of 62 pairs, mostly from liquid drops on ceramics or glass and then raised by 28% (the median by which the solid metals' calculated surface energies exceed their liquids' measured surface tensions), and were 0.76 J/m² too high on average, most of all on nitrides, SiC and diamond, and their differences were worse than predicting none (1.04 against 0.54 J/m²). The dipole is unchecked. Where two metals' barriers were calculated to differ by 0.65 eV or more, the measured difference was typically a third of that, so a ranking of metals is the calculation's, and may not hold in real contacts. The 25 electron barriers that were calculated at 0.6 eV or less, with 1.5 eV or more for holes, were 0.5 eV too low on average. About a fifth of the library was added after this comparison: most of its magnets, ordered alloys and semimetals, every crystal of over 24 atoms, and those with Pr, Nd or a noble gas. Eleven electron barriers with those metals, seven of them Cr's, were then 0.77 eV off, or 0.43 without Cr on BN, which was 2.2 eV too low. Three more were stopped unfinished.", "properties": {"electron barrier": {"bar": "missed, with an error in a change of substrate of 0.63 eV, against a bar of 0.40 and 1.31 for predicting no change", "least_change_taken_as_resolved": "0.65 eV"}, "hole barrier": {"bar": "missed, with an error in a change of substrate of 0.80 eV, against a bar of 0.40 and 1.71 for predicting no change", "least_change_taken_as_resolved": "0.8 eV"}}, "failed": {"a barrier's change between two metals on one substrate": "an error of 0.44 eV, against a bar of 0.40 and 0.38 for predicting no change", "work of separation": "an error in a change of 1.04 J/m², against a bar of 0.45 and 0.54 for predicting no change"}}, "known_limit": "Against measurements of liquid metals on crystals with a gap, this method's works of separation did worse than predicting no change. They are those of ideal, clean faces, and can be many times the measured ones, above all on diamond, SiC and nitrides.", "warnings": ["Nothing tests how far the two crystals would react in time, or whether this interface could be grown. Other faces, endings or oxygen contents can give very different values."], "substrate": {"formula": "Si2N2O", "space_group": "Cmc2_1", "lattice_lengths_A": [8.874, 5.489, 4.849], "face": "(110)", "cells_in_the_ending": 1, "outer_planes_before_relaxing": "SiN, O at 0.6 Å, N at 1.2 Å, Si₂ at 1.6 Å", "on_the_relaxed_bare_face": "each element's outermost atom lies at a depth of 0.0 Å for N, 0.4 Å for Si and 0.5 Å for O", "hse06_gap_eV": 6.65, "r2scan_rvv10_gap_without_spin_orbit_coupling_eV": 5.54, "spin_orbit_coupling_included": false, "bare_ionisation_energy_eV": 7.83, "bare_electron_affinity_eV": 1.18}, "film": {"formula": "Ti3Se4", "space_group": "P6_3/m", "lattice_lengths_A": [9.857, 9.857, 3.568], "face": "(10-10)", "cells_in_the_ending": 1, "outer_planes_before_relaxing": "Ti, Se at 0.7 Å, Se at 1.5 Å, Ti at 2.2 Å", "on_the_relaxed_bare_face": "each element's outermost atom lies at a depth of 0.0 Å for Ti and 0.3 Å for Se", "note": "The lattice lengths are the unstrained crystal's, and the bare levels the strained film's.", "bare_work_function_eV": 3.65}, "fit": "3 cells of Ti₃Se₄(10-10) on 4 of Si₂N₂O(110), with [1-210] along [001], in 101.2 Å² and 244 atoms; the film is strained by −1.6% and −2.5% in the plane and +1.4% along its normal", "values": {"electron_barrier_eV": 3.81, "hole_barrier_eV": 2.84, "work_of_separation_J_per_m2": 1.51, "shortest_distance_across_A": 1.93, "interface_dipole_eV": -1.34}, "standard_errors": {}, "definitions": {"electron_barrier_eV": "The substrate's conduction edge less the Fermi level.", "hole_barrier_eV": "The Fermi level less the substrate's valence edge.", "work_of_separation_J_per_m2": "The energy to part the interface into two relaxed slabs, with the film still strained.", "shortest_distance_across_A": "The shortest distance between an atom of the substrate and one of the film.", "interface_dipole_eV": "How far joining raises the film's levels against the substrate's, from where a common vacuum level puts them."}, "search": ["the learned potential PET-MAD, with D3's dispersion, relaxed 96 placings of 3 pairs of endings, and has a work of separation of 1.61 J/m² for this one", "Si₂N₂O ends, before relaxing and in one cell of its face, in SiN, O at 0.6 Å, N at 1.2 Å, Si₂ at 1.6 Å", "Ti₃Se₄ ends, before relaxing and in one cell of its face, in Ti, Se at 0.7 Å, Se at 1.5 Å, Ti at 2.2 Å"], "other_endings": ["in the same DFT with Ti₃Se₄ ending in Se₂, TiSe at 0.4 Å, Ti₂ at 1.7 Å, TiSe₂ at 3.0 Å, which ranks 0.92 J/m² behind: electron barrier 4.03 eV, hole barrier 2.62 eV, dipole −0.56 eV and work of separation 0.60 J/m², with a bare work function of 4.65 eV for Ti₃Se₄ and Ti–N nearest across (its joined cell's furthest atom, of Ti, moved 0.51 Å)", "in the same DFT with Ti₃Se₄ ending in Se, Ti at 1.5 Å, Se₂ at 3.1 Å, which ranks 1.24 J/m² behind: electron barrier 5.44 eV, hole barrier 1.21 eV, dipole −1.59 eV and work of separation 0.30 J/m², with a bare work function of 5.03 eV for Ti₃Se₄ and Se–Si nearest across (its joined cell's furthest atom, of Se, moved 1.58 Å; less sure, for a rearranged joined cell)"], "bonding": "shortest distance across 1.93 Å (Ti–N, the film's atom first); contacts within 1.17 times their covalent radii and 0.7 Å of both atoms' shortest: Ti–N 4.0 per nm² at 1.93–2.40 Å, Ti–O 1.0 per nm² at 2.34 Å, Se–Si 2.0 per nm² at 2.35–2.40 Å, Ti–Si 4.0 per nm² at 2.60–2.83 Å", "structure": {"cell_A": [[9.698, 0.0, 0.0], [0.0, 10.435, 0.0], [0.0, 0.0, 48.0]], "symbols": "N Si O N Si Si N O Si N N Si O N Si Si N O Si N N Si O N Si Si N O Si N N Si O N Si Si N O Si N N Si O N Si Si N O Si N N Si O N Si Si N O Si N N Si O N Si Si N O Si N N Si O N Si Si N O Si N N Si O N Si Si N O Si N N Si O N Si Si N O Si N N Si O N Si Si N O Si N N Si O N Si Si N O Si N N Si O N Si Si N O Si N N Si O N Si Si N O Si N N Si O N Si Si N O Si N N Si O N Si Si N O Si N Se Se Se Ti Ti Ti Ti Se Se Se Ti Se Se Ti Se Se Se Ti Ti Ti Ti Se Se Se Ti Se Se Ti Se Se Se Ti Ti Ti Ti Se Se Se Ti Se Se Ti Se Se Se Ti Ti Ti Ti Se Se Se Ti Se Se Ti Se Se Se Ti Ti Ti Ti Se Se Se Ti Se Se Ti Se Se Se Ti Ti Ti Ti Se Se Se Ti Se Se Ti", "substrate_atoms": 160, "positions_from_the_learned_potential_A": [[0.73, 2.26, 6.91], [2.23, 2.62, 7.33], [2.81, 4.1, 7.44], [3.18, 1.46, 8.07], [4.88, 1.68, 8.31], [2.43, 5.22, 8.59], [0.75, 0.19, 8.88], [0.22, 2.77, 9.55], [4.85, 4.31, 10.0], [3.17, 4.71, 10.06], [0.75, 4.51, 11.54], [2.42, 4.88, 11.6], [2.68, 1.17, 12.13], [3.17, 3.77, 12.69], [4.85, 4.01, 13.01], [2.42, 2.33, 13.25], [0.75, 2.56, 13.56], [0.25, 5.16, 14.12], [4.85, 1.45, 14.66], [3.17, 1.84, 14.72], [0.75, 1.61, 16.2], [2.42, 1.99, 16.26], [2.68, 3.5, 16.8], [3.17, 0.89, 17.36], [4.85, 1.12, 17.68], [2.42, 4.66, 17.91], [0.75, 4.89, 18.23], [0.25, 2.27, 18.79], [4.86, 3.78, 19.34], [3.18, 4.13, 19.38], [0.74, 3.96, 20.87], [2.42, 4.36, 20.9], [2.62, 0.72, 21.24], [3.18, 3.31, 22.06], [4.87, 3.51, 22.39], [2.42, 1.8, 22.41], [0.81, 2.14, 22.95], [0.41, 4.61, 23.53], [4.72, 0.89, 23.93], [3.04, 1.2, 23.9], [0.73, 7.48, 6.91], [2.23, 7.84, 7.33], [2.81, 9.32, 7.44], [3.18, 6.68, 8.07], [4.88, 6.9, 8.31], [2.43, 0.01, 8.59], [0.75, 5.41, 8.88], [0.22, 7.99, 9.55], [4.85, 9.53, 10.0], [3.17, 9.93, 10.06], [0.75, 9.72, 11.54], [2.42, 10.1, 11.6], [2.68, 6.39, 12.13], [3.17, 8.99, 12.69], [4.85, 9.22, 13.01], [2.42, 7.55, 13.25], [0.75, 7.78, 13.56], [0.25, 10.38, 14.12], [4.85, 6.67, 14.66], [3.17, 7.06, 14.72], [0.75, 6.82, 16.2], [2.42, 7.21, 16.26], [2.68, 8.72, 16.8], [3.17, 6.1, 17.36], [4.85, 6.34, 17.68], [2.42, 9.88, 17.91], [0.75, 10.11, 18.23], [0.25, 7.49, 18.79], [4.86, 9.0, 19.31], [3.18, 9.36, 19.37], [0.74, 9.21, 20.86], [2.41, 9.57, 20.88], [2.65, 5.93, 21.26], [3.16, 8.51, 22.01], [4.86, 8.67, 22.28], [2.38, 7.02, 22.43], [0.74, 7.24, 22.81], [0.55, 9.85, 23.52], [4.76, 6.19, 23.93], [3.09, 6.43, 23.85], [5.58, 2.26, 6.91], [7.08, 2.62, 7.33], [7.66, 4.1, 7.44], [8.03, 1.46, 8.07], [0.03, 1.68, 8.31], [7.28, 5.22, 8.59], [5.59, 0.19, 8.88], [5.07, 2.77, 9.55], [9.69, 4.31, 10.0], [8.02, 4.71, 10.06], [5.6, 4.51, 11.54], [7.27, 4.88, 11.6], [7.53, 1.17, 12.13], [8.02, 3.77, 12.69], [9.7, 4.01, 13.01], [7.27, 2.33, 13.25], [5.6, 2.56, 13.56], [5.1, 5.16, 14.12], [9.7, 1.45, 14.66], [8.02, 1.84, 14.72], [5.6, 1.61, 16.2], [7.27, 1.99, 16.26], [7.53, 3.5, 16.8], [8.02, 0.89, 17.36], [9.7, 1.12, 17.68], [7.27, 4.66, 17.91], [5.6, 4.89, 18.23], [5.1, 2.27, 18.79], [9.68, 3.79, 19.33], [8.02, 4.19, 19.41], [5.6, 3.94, 20.89], [7.27, 4.4, 20.96], [7.37, 0.73, 21.4], [8.01, 3.29, 22.08], [9.67, 3.55, 22.36], [7.29, 1.78, 22.68], [5.58, 2.08, 23.05], [5.17, 4.7, 23.47], [9.66, 0.94, 23.93], [8.06, 1.19, 24.02], [5.58, 7.48, 6.91], [7.08, 7.84, 7.33], [7.66, 9.32, 7.44], [8.03, 6.68, 8.07], [0.03, 6.9, 8.31], [7.28, 0.01, 8.59], [5.59, 5.41, 8.88], [5.07, 7.99, 9.55], [9.69, 9.53, 10.0], [8.02, 9.93, 10.06], [5.6, 9.72, 11.54], [7.27, 10.1, 11.6], [7.53, 6.39, 12.13], [8.02, 8.99, 12.69], [9.7, 9.22, 13.01], [7.27, 7.55, 13.25], [5.6, 7.78, 13.56], [5.1, 10.38, 14.12], [9.7, 6.67, 14.66], [8.02, 7.06, 14.72], [5.6, 6.82, 16.2], [7.27, 7.21, 16.26], [7.53, 8.72, 16.8], [8.02, 6.1, 17.36], [9.7, 6.34, 17.68], [7.27, 9.88, 17.91], [5.6, 10.11, 18.23], [5.1, 7.49, 18.79], [9.68, 9.01, 19.33], [8.02, 9.41, 19.4], [5.62, 9.12, 20.82], [7.27, 9.61, 20.95], [7.43, 5.94, 21.43], [8.03, 8.55, 22.1], [0.01, 8.71, 22.36], [7.34, 7.02, 22.7], [5.61, 7.3, 22.96], [5.13, 9.93, 23.26], [9.69, 6.19, 24.04], [8.07, 6.48, 24.07], [9.45, 3.12, 41.09], [2.78, 4.85, 41.06], [6.28, 4.86, 40.64], [4.49, 3.12, 40.28], [8.64, 4.85, 39.5], [1.66, 3.11, 39.43], [5.69, 4.85, 38.1], [3.85, 3.11, 37.91], [7.58, 3.12, 37.91], [0.82, 4.85, 37.77], [8.4, 4.86, 36.17], [5.92, 4.85, 35.51], [9.38, 3.11, 34.61], [6.9, 3.11, 33.96], [4.72, 3.1, 32.48], [7.64, 4.85, 32.2], [1.62, 4.84, 32.0], [9.52, 3.1, 31.96], [3.95, 4.86, 30.84], [6.5, 3.09, 30.66], [0.93, 4.84, 29.51], [8.83, 3.1, 29.49], [2.8, 3.12, 29.35], [5.74, 4.82, 29.03], [3.58, 4.81, 27.56], [1.13, 4.65, 26.78], [4.25, 3.09, 25.94], [1.82, 2.58, 25.05], [9.45, 6.6, 41.09], [2.78, 8.33, 41.06], [6.28, 8.33, 40.64], [4.49, 6.6, 40.28], [8.64, 8.33, 39.5], [1.66, 6.59, 39.43], [5.69, 8.33, 38.1], [3.85, 6.59, 37.91], [7.58, 6.6, 37.91], [0.82, 8.33, 37.77], [8.4, 8.34, 36.17], [5.92, 8.33, 35.51], [9.38, 6.59, 34.61], [6.9, 6.59, 33.96], [4.72, 6.58, 32.48], [7.64, 8.33, 32.2], [1.62, 8.32, 32.0], [9.52, 6.58, 31.96], [3.95, 8.31, 30.84], [6.5, 6.59, 30.65], [0.93, 8.32, 29.52], [8.83, 6.58, 29.47], [2.81, 6.6, 29.26], [5.74, 8.33, 29.01], [3.61, 8.32, 27.48], [1.13, 8.4, 26.73], [4.96, 6.5, 26.2], [2.19, 6.52, 25.57], [9.45, 10.07, 41.09], [2.78, 1.38, 41.06], [6.28, 1.38, 40.64], [4.49, 10.08, 40.28], [8.64, 1.38, 39.5], [1.66, 10.07, 39.43], [5.69, 1.37, 38.1], [3.85, 10.07, 37.91], [7.58, 10.07, 37.91], [0.82, 1.37, 37.77], [8.4, 1.38, 36.17], [5.92, 1.38, 35.51], [9.38, 10.07, 34.61], [6.9, 10.07, 33.96], [4.72, 10.06, 32.48], [7.64, 1.37, 32.2], [1.62, 1.36, 32.0], [9.52, 10.05, 31.96], [3.95, 1.36, 30.84], [6.5, 10.08, 30.65], [0.93, 1.35, 29.57], [8.82, 10.05, 29.49], [2.82, 10.03, 29.29], [5.71, 1.38, 29.0], [3.46, 1.41, 27.61], [1.01, 1.3, 27.01], [4.61, 10.27, 26.06], [2.03, 10.32, 25.23]], "relaxed_positions_A": [[0.73, 2.26, 6.91], [2.23, 2.62, 7.33], [2.81, 4.1, 7.44], [3.18, 1.46, 8.07], [4.88, 1.68, 8.31], [2.43, 5.22, 8.59], [0.75, 0.19, 8.88], [0.22, 2.77, 9.55], [4.85, 4.31, 10.0], [3.17, 4.71, 10.06], [0.75, 4.51, 11.54], [2.42, 4.88, 11.6], [2.68, 1.17, 12.13], [3.17, 3.77, 12.69], [4.85, 4.01, 13.01], [2.42, 2.33, 13.25], [0.75, 2.56, 13.56], [0.25, 5.16, 14.12], [4.85, 1.45, 14.66], [3.17, 1.84, 14.72], [0.75, 1.61, 16.2], [2.42, 1.99, 16.26], [2.68, 3.5, 16.8], [3.17, 0.89, 17.36], [4.85, 1.12, 17.68], [2.42, 4.66, 17.91], [0.75, 4.89, 18.23], [0.25, 2.27, 18.79], [4.86, 3.78, 19.33], [3.18, 4.15, 19.38], [0.74, 3.92, 20.85], [2.4, 4.39, 20.88], [2.56, 0.76, 21.23], [3.17, 3.35, 22.07], [4.88, 3.51, 22.39], [2.4, 1.84, 22.42], [0.81, 2.19, 22.99], [0.35, 4.69, 23.44], [4.71, 0.88, 23.89], [3.03, 1.19, 23.87], [0.73, 7.48, 6.91], [2.23, 7.84, 7.33], [2.81, 9.32, 7.44], [3.18, 6.68, 8.07], [4.88, 6.9, 8.31], [2.43, 0.01, 8.59], [0.75, 5.41, 8.88], [0.22, 7.99, 9.55], [4.85, 9.53, 10.0], [3.17, 9.93, 10.06], [0.75, 9.72, 11.54], [2.42, 10.1, 11.6], [2.68, 6.39, 12.13], [3.17, 8.99, 12.69], [4.85, 9.22, 13.01], [2.42, 7.55, 13.25], [0.75, 7.78, 13.56], [0.25, 10.38, 14.12], [4.85, 6.67, 14.66], [3.17, 7.06, 14.72], [0.75, 6.82, 16.2], [2.42, 7.21, 16.26], [2.68, 8.72, 16.8], [3.17, 6.1, 17.36], [4.85, 6.34, 17.68], [2.42, 9.88, 17.91], [0.75, 10.11, 18.23], [0.25, 7.49, 18.79], [4.86, 9.0, 19.31], [3.18, 9.37, 19.38], [0.74, 9.16, 20.9], [2.4, 9.6, 20.88], [2.5, 5.99, 21.19], [3.17, 8.54, 22.02], [4.87, 8.68, 22.29], [2.37, 7.04, 22.41], [0.8, 7.34, 23.05], [0.52, 9.92, 23.55], [4.78, 6.16, 23.89], [3.12, 6.36, 23.74], [5.58, 2.26, 6.91], [7.08, 2.62, 7.33], [7.66, 4.1, 7.44], [8.03, 1.46, 8.07], [0.03, 1.68, 8.31], [7.28, 5.22, 8.59], [5.59, 0.19, 8.88], [5.07, 2.77, 9.55], [9.69, 4.31, 10.0], [8.02, 4.71, 10.06], [5.6, 4.51, 11.54], [7.27, 4.88, 11.6], [7.53, 1.17, 12.13], [8.02, 3.77, 12.69], [9.7, 4.01, 13.01], [7.27, 2.33, 13.25], [5.6, 2.56, 13.56], [5.1, 5.16, 14.12], [9.7, 1.45, 14.66], [8.02, 1.84, 14.72], [5.6, 1.61, 16.2], [7.27, 1.99, 16.26], [7.53, 3.5, 16.8], [8.02, 0.89, 17.36], [9.7, 1.12, 17.68], [7.27, 4.66, 17.91], [5.6, 4.89, 18.23], [5.1, 2.27, 18.79], [9.68, 3.78, 19.32], [8.01, 4.19, 19.4], [5.6, 3.96, 20.89], [7.27, 4.41, 20.96], [7.41, 0.72, 21.43], [8.0, 3.29, 22.07], [9.66, 3.56, 22.35], [7.3, 1.79, 22.69], [5.58, 2.06, 23.01], [5.24, 4.66, 23.49], [9.65, 1.01, 23.97], [8.05, 1.25, 24.06], [5.58, 7.48, 6.91], [7.08, 7.84, 7.33], [7.66, 9.32, 7.44], [8.03, 6.68, 8.07], [0.03, 6.9, 8.31], [7.28, 0.01, 8.59], [5.59, 5.41, 8.88], [5.07, 7.99, 9.55], [9.69, 9.53, 10.0], [8.02, 9.93, 10.06], [5.6, 9.72, 11.54], [7.27, 10.1, 11.6], [7.53, 6.39, 12.13], [8.02, 8.99, 12.69], [9.7, 9.22, 13.01], [7.27, 7.55, 13.25], [5.6, 7.78, 13.56], [5.1, 10.38, 14.12], [9.7, 6.67, 14.66], [8.02, 7.06, 14.72], [5.6, 6.82, 16.2], [7.27, 7.21, 16.26], [7.53, 8.72, 16.8], [8.02, 6.1, 17.36], [9.7, 6.34, 17.68], [7.27, 9.88, 17.91], [5.6, 10.11, 18.23], [5.1, 7.49, 18.79], [9.68, 9.0, 19.33], [8.02, 9.41, 19.41], [5.62, 9.13, 20.83], [7.28, 9.6, 20.96], [7.47, 5.95, 21.44], [8.04, 8.54, 22.12], [0.01, 8.75, 22.43], [7.33, 7.02, 22.71], [5.61, 7.29, 22.94], [5.18, 9.91, 23.28], [9.6, 6.16, 24.07], [8.01, 6.49, 24.12], [9.22, 3.14, 41.09], [2.54, 4.88, 41.06], [6.05, 4.88, 40.64], [4.26, 3.14, 40.28], [8.4, 4.87, 39.5], [1.43, 3.13, 39.43], [5.46, 4.87, 38.1], [3.61, 3.13, 37.91], [7.35, 3.14, 37.91], [0.59, 4.87, 37.77], [8.17, 4.88, 36.17], [5.69, 4.87, 35.51], [9.15, 3.13, 34.61], [6.66, 3.13, 33.96], [4.49, 3.12, 32.48], [7.4, 4.87, 32.2], [1.39, 4.86, 32.0], [9.28, 3.12, 31.96], [3.72, 4.89, 30.82], [6.3, 3.13, 30.68], [0.74, 4.87, 29.51], [8.63, 3.14, 29.47], [2.59, 3.13, 29.31], [5.52, 4.83, 29.02], [3.35, 4.77, 27.5], [1.01, 4.72, 26.57], [4.22, 3.08, 25.97], [1.87, 2.61, 25.09], [9.22, 6.62, 41.09], [2.54, 8.35, 41.06], [6.05, 8.36, 40.64], [4.26, 6.62, 40.28], [8.4, 8.35, 39.5], [1.43, 6.61, 39.43], [5.46, 8.35, 38.1], [3.61, 6.61, 37.91], [7.35, 6.62, 37.91], [0.59, 8.35, 37.77], [8.17, 8.36, 36.17], [5.69, 8.35, 35.51], [9.15, 6.61, 34.61], [6.66, 6.61, 33.96], [4.49, 6.6, 32.48], [7.4, 8.35, 32.2], [1.39, 8.34, 32.0], [9.28, 6.6, 31.96], [3.73, 8.32, 30.83], [6.29, 6.61, 30.65], [0.75, 8.35, 29.48], [8.64, 6.6, 29.44], [2.61, 6.62, 29.2], [5.53, 8.37, 29.01], [3.4, 8.47, 27.5], [0.96, 8.44, 26.67], [4.64, 6.53, 26.21], [2.1, 6.71, 25.34], [9.22, 10.1, 41.09], [2.54, 1.4, 41.06], [6.05, 1.4, 40.64], [4.26, 10.1, 40.28], [8.4, 1.4, 39.5], [1.43, 10.09, 39.43], [5.46, 1.4, 38.1], [3.61, 10.09, 37.91], [7.35, 10.09, 37.91], [0.59, 1.4, 37.77], [8.17, 1.4, 36.17], [5.69, 1.4, 35.51], [9.15, 10.09, 34.61], [6.66, 10.09, 33.96], [4.49, 10.08, 32.48], [7.4, 1.39, 32.2], [1.39, 1.38, 32.0], [9.28, 10.07, 31.96], [3.7, 1.39, 30.85], [6.29, 10.08, 30.67], [0.73, 1.37, 29.54], [8.62, 10.07, 29.48], [2.6, 10.06, 29.31], [5.49, 1.39, 29.04], [3.25, 1.37, 27.57], [0.79, 1.32, 26.95], [4.55, 10.27, 26.05], [2.07, 10.33, 25.26]], "largest_force_eV_per_A": 0.174}, "run_times": ["structure search with the learned potential PET-MAD and D3 (244 atoms): 1,327 s on 16 vCPUs (AMD EPYC).", "r²SCAN+rVV10 potentials and edges of a bulk crystal in our DFT code (10 atoms): 12 s on 16 vCPUs (AMD EPYC).", "HSE06 band edges of a bulk crystal in our DFT code (10 atoms): 7 s on 16 vCPUs (AMD EPYC).", "r²SCAN+rVV10 relaxation of a slab in our DFT code, 7 runs (84 to 244 atoms): 69 to 1,746 s each on 16 vCPUs (AMD EPYC, Intel Xeon).", "r²SCAN+rVV10 single point of a slab in our DFT code, 3 runs (244 atoms): 309 to 463 s each on 60 vCPUs (AMD EPYC, Intel Xeon).", "r²SCAN+rVV10 single point of a slab in our DFT code, 4 runs (84 to 160 atoms): 83 to 194 s each on 16 vCPUs (AMD EPYC)."]}